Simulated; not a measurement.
{"property": "how strain changes a point defect's energies", "host": "β-Si3N4", "formula": "Si3N4", "defect": "Ge on a site of Si paired with an interstitial H", "symbol": "Ge_Si–H_i", "method": "Plane-wave PAW DFT, in a supercell of 168 sites with one k-point away from Γ, Gaussian smearing of 0.01 eV and no symmetry, at 0 K and without vibrations, dispersion or spin–orbit coupling. Each charge starts from its own lowest site, structure and spin, which a search of many sites, rebonded shapes and random moves had found in r²SCAN and HSE06, without strain and with an older build. HSE06 relaxed the atoms to 0.005 eV/Å without strain, and to 0.01 at each strain of the series. DD-r²SCAN and r²SCAN each moved the atoms again, without strain. Each method has its own lattice and elastic constants, and its cutoff's middle is 510 eV in HSE06, 570 eV in DD-r²SCAN and 570 eV in r²SCAN. DD-r²SCAN is a dielectric-dependent global hybrid on r²SCAN, whose 24.8% of exact exchange is the inverse of r²SCAN's optical permittivity. Each relaxed cell was searched for lower electronic states. A strained one starts from the unstrained structure and magnetic order, so another form may come lower under strain. Dipoles come from the stress less the perfect supercell's, averaged over the defect's own symmetry. Charged formation energies have Kumagai and Oba's correction, with r²SCAN's static permittivity and its slope in the strain. Their dipoles take the band edge's own slope, in place of the program's estimated offset.", "known_error": "Against measurements, and as a share of their mean size, HSE06 missed the volumes of 12 dopants in Si, Ge, GaAs and diamond by 20% on average, the pressure shifts of 16 levels in Si, Ge, GaAs and InP by 19%, and the traceless dipoles of 6 defects in Si and diamond by 26%, with every clear sign right. Most of those levels' shifts are largely the band's own. No other host was checked, and so no oxide or nitride.", "definitions": "Strain and stress are positive in tension. The conventional cell's a lies along x and its b in the plane of x and y, and tensors are listed as xx, yy, zz, yz, xz and xy. The elastic dipole is minus the formation energy's slope in the strain, with the atoms' chemical potentials fixed. The relaxation volume is that energy's slope in the pressure, where 1 Å³ is 6.24 meV/GPa. It's the crystal's change of volume at a fixed number of sites. An atom's listed neighbours are only its nearest, and may leave out bonds that are over about a tenth longer. A charged defect's values depend on where its electrons go, and have the Fermi level tied to the valence band's top unless they name the conduction band. Where a strain splits either edge, dipoles and slopes take its mean, while the series takes the highest valence state and the lowest conduction one. Under biaxial strain the crystal is a film on the named plane with a free face, and under uniaxial stress a bar along the named direction with free sides, both by linear elasticity. Slopes are for the printed orientation under each equivalent plane or direction. The series takes at each sign the one that lowers the energy most, as if the defect could turn. Each charge is oriented and turned by itself, so the difference of two charges' printed slopes needn't be a level's. The values hold only for the printed form and its copies under the host's symmetry. Any form on an unlike site or along an unlike bond wasn't strained, though it can lie close in energy and have slopes of the other sign.", "notes": ["By the search it can also take the charge -3, at which it wasn't strained."], "host_crystal": {"space_group": "P6_3/m", "a_b_c_Å": {"HSE06": [7.598, 7.598, 2.903], "DD-r²SCAN": [7.566, 7.566, 2.892], "r²SCAN": [7.605, 7.605, 2.906]}, "volume_per_atom_Å3": {"HSE06": 10.36, "DD-r²SCAN": 10.24, "r²SCAN": 10.4}, "bulk_modulus_GPa": {"HSE06": 257, "DD-r²SCAN": 269, "r²SCAN": 254}, "elastic_constants_in_HSE06_GPa": {"C11": 439, "C12": 199, "C13": 116, "C33": 571, "C44": 109, "C66": 120}, "band_gap_eV": {"HSE06": 5.78, "DD-r²SCAN": 7.01, "r²SCAN": 4.99}, "gap_under_pressure_meV_per_GPa": {"HSE06": 13.8, "DD-r²SCAN": 14.1, "r²SCAN": 14.4}, "dipole_to_add_per_unit_charge_for_the_conduction_band_in_HSE06_eV": [-4.3, -4.3, 21.1, 0.0, 0.0, 0.0]}, "states": [{"charge": 1, "net_spin_μB": 0, "structure_in_HSE06": {"point_group_within_0.1_Å": "1", "in_words": "One Ge has 4 N at 1.79 to 1.91 Å, and lies on a site of Si, which in the perfect crystal has 4 neighbours at a mean 1.73 Å. One H lies between the sites, with 1 N at 1.07 Å.", "nearest_atoms_Å": ["Ge -0.87 -0.36 0.61", "H 0.87 0.36 -0.61", "N 0.89 0.37 0.45", "N -1.65 0.15 2.13", "N -0.57 -2.13 0.60", "N -1.65 0.14 -0.93"]}, "Bader_charges_and_volumes_in_HSE06": "Ge +2.25 e and 8.0 Å³; H +0.46 e and 1.5 Å³; the perfect host's N -2.39 e and 15.7 Å³; the perfect host's Si +3.19 e and 3.2 Å³", "elastic_dipole_eV": {"HSE06": [10.2, 10.0, 8.6, -0.2, -0.3, -0.8], "DD-r²SCAN": [10.3, 10.2, 8.6, -0.2, -0.3, -0.8], "r²SCAN": [10.2, 9.9, 8.5, -0.2, -0.3, -0.8]}, "relaxation_volume_Å3": {"HSE06": 6.0, "DD-r²SCAN": 5.8, "r²SCAN": 6.0}, "relaxation_volume_with_the_Fermi_level_at_the_conduction_band_Å3": {"HSE06": 8.2, "DD-r²SCAN": 8.1, "r²SCAN": 8.3}, "slopes_of_the_formation_energy": {"meV_per_%_of_biaxial_strain": {"(0 0 1)": {"HSE06": -167, "DD-r²SCAN": -170, "r²SCAN": -167}}, "meV_per_%_of_strain_under_uniaxial_stress": {"[1 0 0]": {"HSE06": -49, "DD-r²SCAN": -50, "r²SCAN": -50}, "[1 1 0]": {"HSE06": -38, "DD-r²SCAN": -39, "r²SCAN": -38}, "[0 1 0]": {"HSE06": -57, "DD-r²SCAN": -58, "r²SCAN": -58}}}}, {"charge": -1, "net_spin_μB": 0, "structure_in_HSE06": {"point_group_within_0.1_Å": "m", "in_words": "One Ge lies between the sites, with 3 N at 1.95 to 2.02 Å. One H lies between the sites, with 1 N at 1.01 Å. A site of Si, which in the perfect crystal has 4 neighbours at a mean 1.73 Å, is empty, with 4 N at 1.81 to 1.88 Å from its middle.", "nearest_atoms_Å": ["Ge -1.22 -0.76 0.00", "H 1.00 0.57 0.00", "N 1.94 0.93 0.00", "N -0.77 0.55 -1.48", "N -0.77 0.55 1.48", "N 0.52 -1.65 0.00"]}, "Bader_charges_and_volumes_in_HSE06": "Ge +1.16 e and 15.5 Å³; H +0.45 e and 2.1 Å³", "elastic_dipole_eV": {"HSE06": [11.7, 13.1, 2.7, 0.0, 0.0, -6.6], "DD-r²SCAN": [12.1, 13.7, 2.2, 0.0, 0.0, -6.9], "r²SCAN": [12.0, 13.4, 2.4, 0.0, 0.0, -6.8]}, "relaxation_volume_Å3": {"HSE06": 5.9, "DD-r²SCAN": 5.7, "r²SCAN": 6.0}, "relaxation_volume_with_the_Fermi_level_at_the_conduction_band_Å3": {"HSE06": 3.6, "DD-r²SCAN": 3.5, "r²SCAN": 3.7}, "slopes_of_the_formation_energy": {"meV_per_%_of_biaxial_strain": {"(0 0 1)": {"HSE06": -237, "DD-r²SCAN": -250, "r²SCAN": -244}}, "meV_per_%_of_strain_under_uniaxial_stress": {"[1 0 0]": {"HSE06": -58, "DD-r²SCAN": -61, "r²SCAN": -61}, "[1 1 0]": {"HSE06": 8, "DD-r²SCAN": 8, "r²SCAN": 8}, "[0 1 0]": {"HSE06": -155, "DD-r²SCAN": -163, "r²SCAN": -159}}}}], "levels": [{"transition": "(+1/-1)", "above_the_valence_band_eV": {"HSE06": 3.02, "DD-r²SCAN": 3.61, "r²SCAN": 2.31}, "growth_of_its_distance_from_the_valence_band_meV_per_GPa": {"HSE06": 0, "DD-r²SCAN": 0, "r²SCAN": 0}, "growth_of_its_distance_from_the_conduction_band_meV_per_GPa": {"HSE06": 14, "DD-r²SCAN": 14, "r²SCAN": 14}}], "agreement_of_the_methods": "Each of the defect's volumes and slopes has 3 methods. Of the 13 that aren't close to zero, they agree on every sign, and their range is a median 4% of the largest size.", "series_in_HSE06": {"hydrostatic_pressure": {"volume_change_%": [-1.5, 0.0, 1.5], "pressure_GPa": [3.96, 0.0, -3.74], "band_gap_eV": [5.837, 5.784, 5.731], "charge_+1": {"change_in_formation_energy_meV": [146, 0, -143], "the_same_at_the_conduction_band_meV": [199, 0, -196], "mean_distance_from_Ge_to_its_4_nearest_N_Å": [1.817, 1.825, 1.834], "mean_distance_from_H_to_its_1_nearest_N_Å": [1.069, 1.067, 1.065]}, "charge_-1": {"change_in_formation_energy_meV": [134, 0, -147], "mean_distance_from_Ge_to_its_3_nearest_N_Å": [1.991, 2.0, 2.009], "mean_distance_from_H_to_its_1_nearest_N_Å": [1.008, 1.009, 1.009]}, "(+1/-1)_above_the_valence_band_eV": [3.013, 3.018, 3.017]}, "biaxial_strain_on_(0 0 1)": {"strain_%": [-2.0, -1.0, 0.0, 1.0, 2.0], "stress_GPa": [-12.24, -6.02, 0.0, 5.8, 11.34], "volume_change_per_unit_strain": 1.59, "band_gap_eV": [5.433, 5.61, 5.784, 5.918, 5.763], "rise_of_the_valence_top_beyond_its_mean_slope_meV": [2, 1, 0, 1, 4], "charge_+1": {"change_in_formation_energy_meV": [326, 166, 0, -169, -340], "the_same_at_the_conduction_band_meV": [-24, -8, 0, -35, -361], "mean_distance_from_Ge_to_its_4_nearest_N_Å": [1.808, 1.816, 1.825, 1.834, 1.844], "mean_distance_from_H_to_its_1_nearest_N_Å": [1.067, 1.067, 1.067, 1.066, 1.066]}, "charge_-1": {"change_in_formation_energy_meV": [422, 224, 0, -248, -522], "mean_distance_from_Ge_to_its_3_nearest_N_Å": [1.987, 1.993, 2.0, 2.006, 2.013], "mean_distance_from_H_to_its_1_nearest_N_Å": [1.005, 1.007, 1.009, 1.01, 1.012]}, "(+1/-1)_above_the_valence_band_eV": [3.066, 3.047, 3.018, 2.979, 2.927]}, "uniaxial_stress_along_[1 0 0]_unless_another_is_named": {"strain_%": [-1.0, 0.0, 1.0], "stress_GPa": [-3.38, 0.0, 3.43], "volume_change_per_unit_strain": 0.46, "band_gap_eV": [5.732, 5.784, 5.831], "charge_+1": {"direction": ["[1 1 0]", null, "[0 1 0]"], "change_in_formation_energy_meV": [38, 0, -57], "the_same_at_the_conduction_band_meV": [-14, 0, -10], "mean_distance_from_Ge_to_its_4_nearest_N_Å": [1.824, 1.825, 1.829], "mean_distance_from_H_to_its_1_nearest_N_Å": [1.067, 1.067, 1.066]}, "charge_-1": {"direction": ["[1 1 0]", null, "[0 1 0]"], "change_in_formation_energy_meV": [-12, 0, -150], "mean_distance_from_Ge_to_its_3_nearest_N_Å": [2.001, 2.0, 2.006], "mean_distance_from_H_to_its_1_nearest_N_Å": [1.007, 1.009, 1.008]}, "(+1/-1)_above_the_valence_band_eV": [2.993, 3.018, 2.971]}}, "run_times": ["HSE06 relaxation and search for lower states of the perfect supercell, in the DFT code (168 atoms): 25 s on one H200.", "HSE06 relaxation and search for lower states, in the DFT code, 2 runs (169 atoms): 27 to 33 s each on one H100.", "HSE06 relaxations and searches for lower states under strain of the perfect supercell, in the DFT code, 3 runs (168 atoms): 36 to 72 s each on one H200.", "HSE06 relaxations and searches for lower states under strain of the perfect supercell, in the DFT code (168 atoms): 38 s on one H100.", "HSE06 relaxations and searches for lower states under strain, in the DFT code, 2 runs (169 atoms): 148 to 160 s each on one H100.", "DD-r²SCAN relaxation and search for lower states of the perfect supercell, in the DFT code (168 atoms): 33 s on one H100.", "DD-r²SCAN relaxation and search for lower states, in the DFT code, 2 runs (169 atoms): 41 to 57 s each on one H100.", "r²SCAN relaxation and search for lower states of the perfect supercell, in the DFT code (168 atoms): 95 s on 8 vCPUs (AMD EPYC).", "r²SCAN relaxation and search for lower states, in the DFT code, 2 runs (169 atoms): 139 to 205 s each on 8 vCPUs (AMD EPYC)."]}